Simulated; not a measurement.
{"material": "I4mm BaSrTi₂O₆(100) [perovskite (110)] on P31c Si₃N₄(10-10)", "family": "junctions of semiconductors and insulators", "design": {"substrate": "Si3N4 P31c", "film": "BaSrTi2O6", "fit": 1}, "method": "One abrupt interface between two stoichiometric slabs in vacuum, at 0 K, with the film strained to the substrate. Indices are on the axes of each space group's standard setting. Each crystal was relaxed beforehand in r²SCAN+rVV10 in VASP. The learned potential PET-MAD ranked its faces and endings, and with D3 chose the arrangement, and but for magnetic metals and some other magnets set the film's thinning and inner displacements and each slab's far face, which DFT holds as they are. r²SCAN+rVV10 in our DFT code (PAW, 480 eV, dipole correction) relaxed up to 6 Å on each side of the interface, and the same atoms of each slab alone, for up to three pairs of endings. The values are those of the pair with the highest work of separation less the cost of its two cuts, which is the potential's less what the bare slabs gain in DFT. Band edges are those of the unstrained bulk crystals in HSE06, plus any spin–orbit shift from r²SCAN in VASP, lined up by the atoms' potentials in each slab's middle, and followed to the interface along any field there.", "check_against_measurements": {"summary": "The valence offsets were compared with published measurements on 103 pairs, whatever face was measured, and the conduction offsets on 40, many of them derived from measured gaps. They were 0.91 and 0.93 eV off (root mean square). Half of the valence offsets were within 0.38 eV, but 19 missed by over 1 eV, and the worst by 3.9 eV. Sorted afterwards, those with a face that is said to be made neutral by a partly filled plane, or with a warning of a field, did no better than predicting no change, and those with a gap of over 6 eV were about 1.2 eV off. The work and the dipole are unchecked. About a fifth of the library was added after this comparison: most of its magnets, ordered alloys and semimetals, every crystal of over 24 atoms, and those with Pr, Nd or a noble gas.", "properties": {"valence offset": {"bar": "missed, with a mean error in a change of 0.92 eV, against a bar of 0.35 and 1.76 for predicting no change", "least_change_taken_as_resolved": "0.95 eV"}, "conduction offset": {"bar": "missed, with a mean error in a change of 0.70 eV, against a bar of 0.35 and 1.42 for predicting no change", "least_change_taken_as_resolved": "0.95 eV"}}}, "known_limit": "Our DFT code often warns that a k-mesh, which is shifted off Γ, lacks the crystal's symmetry. For 107 bulk crystals with that warning, the HSE06 gaps were within 0.1 eV of VASP's. Its effect on the slabs is untested.", "warnings": ["Only those faces of Si₃N₄ that have small cells were tried, so it may have one of lower energy.", "BaSrTi₂O₆ is a small ordered cell, which stands for a crystal whose mixed atoms are usually disordered. Its gap and band edges may differ from a random one's by a few tenths of an eV.", "Nothing tests how far the two crystals would react in time, or whether this interface could be grown. Other faces, endings or oxygen contents can give very different values."], "caution": "Some of these results are doubtful; see the notes after them.", "substrate": {"formula": "Si3N4", "space_group": "P31c", "lattice_lengths_A": [7.744, 7.744, 5.614], "face": "(10-10)", "cells_in_the_ending": 1, "outer_planes_before_relaxing": "N₂, Si₂N at 0.5 Å, Si at 1.1 Å, Si at 1.7 Å (the cut goes through a plane of N₄, and leaves it partly filled, with N₂)", "on_the_relaxed_bare_face": "each element's outermost atom lies at a depth of 0.0 Å for N and 0.7 Å for Si", "hse06_gap_eV": 6.14, "r2scan_rvv10_gap_without_spin_orbit_coupling_eV": 5.31, "spin_orbit_coupling_included": false, "bare_ionisation_energy_eV": 8.44, "bare_electron_affinity_eV": 2.29}, "film": {"formula": "BaSrTi2O6", "space_group": "I4mm", "lattice_lengths_A": [5.577, 5.577, 7.928], "face": "(100)", "cells_in_the_ending": 1, "outer_planes_before_relaxing": "O₂, BaSrTi₂O₂ at 1.4 Å, O₄ at 2.8 Å (the cut goes through a plane of O₄, and leaves it partly filled, with O₂)", "on_the_relaxed_bare_face": "each element's outermost atom lies at a depth of 0.0 Å for O, 0.9 Å for Ba, 1.1 Å for Ti and 1.2 Å for Sr", "note": "The lattice lengths are the unstrained crystal's, and the bare levels the strained film's.", "hse06_gap_eV": 3.31, "r2scan_rvv10_gap_without_spin_orbit_coupling_eV": 2.23, "spin_orbit_coupling_included": true, "bare_ionisation_energy_eV": 6.98, "bare_electron_affinity_eV": 3.67}, "fit": "1 cell of BaSrTi₂O₆(100) on 1 of Si₃N₄(10-10), with [010] along [0001], in 43.5 Å² and 154 atoms; the film is strained by +0.7% and −2.3% in the plane and +0.7% along its normal", "values": {"valence_offset_eV": -1.67, "conduction_offset_eV": -4.5, "work_of_separation_J_per_m2": 2.81, "shortest_distance_across_A": 1.62, "interface_dipole_eV": -3.13, "alignment": "staggered (type II), with the lower conduction edge in BaSrTi₂O₆ and the higher valence edge in Si₃N₄"}, "standard_errors": {}, "definitions": {"valence_offset_eV": "The film's valence edge less the substrate's.", "conduction_offset_eV": "The film's conduction edge less the substrate's.", "work_of_separation_J_per_m2": "The energy to part the interface into two relaxed slabs, with the film still strained.", "shortest_distance_across_A": "The shortest distance between an atom of the substrate and one of the film.", "interface_dipole_eV": "How far joining raises the film's levels against the substrate's, from where a common vacuum level puts them."}, "search": ["the learned potential PET-MAD, with D3's dispersion, relaxed 64 placings of 2 pairs of endings, and has a work of separation of 2.87 J/m² for this one", "Si₃N₄ ends, before relaxing and in one cell of its face, in N₂, Si₂N at 0.5 Å, Si at 1.1 Å, Si at 1.7 Å (the cut goes through a plane of N₄, and leaves it partly filled, with N₂)", "BaSrTi₂O₆ ends, before relaxing and in one cell of its face, in O₂, BaSrTi₂O₂ at 1.4 Å, O₄ at 2.8 Å (the cut goes through a plane of O₄, and leaves it partly filled, with O₂)", "BaSrTi₂O₆'s indices are on its ordered cell's axes, and its (100) is the (110) face of its parent perovskite"], "other_endings": ["in the same DFT with Si₃N₄ ending in Si, SiN at 0.7 Å, N₄ at 1.2 Å, Si at 1.7 Å (the cut goes through a plane of Si₂, and leaves it partly filled, with Si), which ranks 0.31 J/m² behind: valence offset −2.43 eV, conduction offset −5.27 eV, dipole −3.51 eV and work of separation 2.23 J/m², with a bare ionisation energy of 8.05 eV for Si₃N₄ and O–Si nearest across (its joined cell's furthest atom, of Ba, moved 1.86 Å; less sure, for a field in a slab, charge in r²SCAN's own bands, states deep in a bare slab's gap, a rearranged joined cell, a rearranged bare slab and the start of a reaction or of mixing)"], "bonding": "shortest distance across 1.62 Å (O–Si, the film's atom first); contacts within 1.17 times their covalent radii and 0.7 Å of both atoms' shortest: O–Si 6.9 per nm² at 1.62–1.69 Å, Ti–N 6.9 per nm² at 1.89–2.15 Å, Sr–N 2.3 per nm² at 2.51 Å, Ba–N 2.3 per nm² at 2.53 Å, Ti–Si 2.3 per nm² at 2.73 Å", "structure": {"cell_A": [[5.614, 0.0, 0.0], [0.0, 7.744, 0.0], [0.0, 0.0, 53.76]], "symbols": "N N N Si Si Si Si N N N N N Si Si Si Si N N N N N Si Si Si Si N N N N N N Si Si Si Si N N N N N Si Si Si Si N N N N N Si Si Si Si N N N N N N Si Si Si Si N N N N N Si Si Si Si N N N N N Si Si Si Si N N N O O Ba Sr Ti Ti O O O O O O Ba Sr Ti Ti O O O O O O Ba Sr Ti Ti O O O O O O Ba Sr Ti Ti O O O O O O Ba Sr Ti Ti O O O O O O Ba Sr Ti Ti O O O O O O Ba Sr Ti Ti O O O O", "substrate_atoms": 84, "positions_from_the_learned_potential_A": [[2.78, 3.97, 7.48], [0.84, 6.24, 6.9], [1.52, 1.29, 7.08], [0.68, 0.01, 7.59], [1.84, 5.33, 7.78], [1.75, 2.57, 8.09], [4.16, 3.57, 8.75], [0.14, 2.8, 8.98], [3.02, 2.41, 9.29], [5.45, 0.0, 9.13], [1.54, 5.55, 9.45], [4.27, 5.07, 9.65], [5.6, 6.18, 9.91], [5.58, 1.43, 10.17], [2.8, 5.23, 10.57], [2.79, 2.24, 10.94], [1.44, 1.18, 11.15], [4.35, 1.65, 11.43], [2.49, 3.85, 11.54], [0.18, 6.54, 11.59], [2.99, 6.52, 11.69], [1.59, 7.45, 12.05], [4.45, 6.43, 12.64], [4.45, 1.63, 13.18], [2.81, 4.09, 13.21], [4.34, 4.9, 13.45], [3.02, 2.45, 13.74], [1.64, 7.74, 13.76], [4.45, 7.74, 13.76], [0.22, 2.45, 13.78], [1.53, 4.9, 14.06], [5.61, 4.09, 14.31], [1.64, 1.63, 14.33], [1.64, 6.43, 14.88], [4.45, 7.43, 15.46], [0.22, 6.5, 15.87], [3.02, 6.54, 15.89], [5.3, 3.87, 15.99], [1.53, 1.69, 16.07], [4.34, 1.16, 16.37], [5.61, 2.3, 16.64], [5.61, 5.22, 17.03], [2.81, 1.35, 17.19], [2.81, 6.17, 17.58], [1.53, 5.03, 17.85], [4.34, 5.56, 18.15], [2.49, 7.74, 18.23], [0.22, 2.66, 18.33], [3.02, 2.63, 18.35], [1.64, 3.56, 18.76], [4.45, 2.56, 19.34], [4.45, 5.5, 19.89], [2.81, 0.22, 19.91], [4.34, 1.03, 20.16], [3.02, 6.32, 20.44], [1.64, 3.87, 20.46], [4.45, 3.87, 20.46], [0.22, 6.32, 20.48], [1.53, 1.03, 20.77], [5.61, 0.22, 21.01], [1.64, 5.5, 21.04], [1.64, 2.56, 21.59], [4.43, 3.55, 22.17], [0.21, 2.63, 22.56], [2.99, 2.7, 22.64], [5.3, 0.02, 22.69], [1.5, 5.51, 22.75], [4.32, 5.03, 23.05], [5.6, 6.17, 23.3], [0.0, 1.38, 23.75], [2.79, 5.24, 23.88], [2.78, 2.36, 24.35], [1.5, 1.21, 24.64], [4.37, 1.82, 24.86], [2.47, 3.95, 25.03], [0.22, 6.53, 24.96], [3.04, 6.64, 24.8], [1.64, 7.4, 25.45], [4.4, 6.61, 25.88], [4.58, 1.72, 26.59], [2.86, 4.16, 26.72], [4.07, 5.35, 26.96], [3.31, 2.64, 27.29], [4.26, 0.09, 27.01], [0.9, 2.64, 46.86], [4.08, 6.24, 46.86], [5.3, 0.56, 45.93], [5.29, 4.43, 45.65], [2.78, 6.36, 45.7], [2.2, 2.51, 45.7], [2.49, 0.56, 45.86], [2.52, 4.42, 45.7], [3.81, 6.45, 44.21], [0.95, 6.36, 44.46], [1.18, 2.43, 44.21], [4.04, 2.47, 44.44], [2.49, 4.44, 42.91], [2.5, 0.58, 42.91], [5.24, 2.5, 42.95], [5.37, 6.41, 42.95], [5.3, 4.42, 42.96], [5.32, 0.55, 42.92], [1.1, 2.49, 41.53], [3.9, 2.48, 41.53], [3.91, 6.36, 41.53], [1.1, 6.36, 41.53], [5.31, 0.58, 40.13], [5.31, 4.46, 40.13], [2.5, 6.41, 40.13], [2.5, 2.54, 40.13], [2.5, 0.54, 40.13], [2.5, 4.41, 40.13], [3.91, 6.36, 38.73], [1.1, 6.36, 38.73], [1.1, 2.49, 38.72], [3.9, 2.49, 38.72], [2.5, 4.45, 37.32], [2.5, 0.59, 37.32], [5.31, 2.54, 37.32], [5.31, 6.41, 37.32], [5.31, 4.41, 37.32], [5.31, 0.54, 37.32], [1.1, 2.49, 35.92], [3.9, 2.48, 35.92], [3.91, 6.36, 35.92], [1.1, 6.36, 35.91], [5.31, 0.58, 34.51], [5.31, 4.46, 34.51], [2.5, 6.41, 34.51], [2.5, 2.54, 34.51], [2.5, 0.54, 34.51], [2.5, 4.41, 34.51], [3.8, 6.4, 33.05], [1.02, 6.38, 33.15], [1.1, 2.46, 33.06], [3.89, 2.48, 33.07], [2.55, 4.5, 31.66], [2.58, 0.5, 31.77], [5.34, 2.52, 31.76], [5.42, 6.33, 31.71], [5.28, 4.43, 31.83], [5.2, 0.57, 31.66], [1.12, 2.62, 30.27], [3.96, 2.72, 30.2], [3.98, 6.15, 29.84], [1.09, 6.3, 30.46], [0.07, 0.44, 29.08], [5.41, 4.28, 28.8], [3.03, 6.55, 28.24], [2.6, 2.36, 29.03], [2.71, 0.6, 29.19], [2.02, 4.67, 28.1], [1.62, 7.2, 27.07], [0.3, 2.29, 27.29]], "relaxed_positions_A": [[2.78, 3.97, 7.48], [0.84, 6.24, 6.9], [1.52, 1.29, 7.08], [0.68, 0.01, 7.59], [1.84, 5.33, 7.78], [1.75, 2.57, 8.09], [4.16, 3.57, 8.75], [0.14, 2.8, 8.98], [3.02, 2.41, 9.29], [5.45, 0.0, 9.13], [1.54, 5.55, 9.45], [4.27, 5.07, 9.65], [5.6, 6.18, 9.91], [5.58, 1.43, 10.17], [2.8, 5.23, 10.57], [2.79, 2.24, 10.94], [1.44, 1.18, 11.15], [4.35, 1.65, 11.43], [2.49, 3.85, 11.54], [0.18, 6.54, 11.59], [2.99, 6.52, 11.69], [1.59, 7.45, 12.05], [4.45, 6.43, 12.64], [4.45, 1.63, 13.18], [2.81, 4.09, 13.21], [4.34, 4.9, 13.45], [3.02, 2.45, 13.74], [1.64, 7.74, 13.76], [4.45, 7.74, 13.76], [0.22, 2.45, 13.78], [1.53, 4.9, 14.06], [5.61, 4.09, 14.31], [1.64, 1.63, 14.33], [1.64, 6.43, 14.88], [4.45, 7.43, 15.46], [0.22, 6.5, 15.87], [3.02, 6.54, 15.89], [5.3, 3.87, 15.99], [1.53, 1.69, 16.07], [4.34, 1.16, 16.37], [5.61, 2.3, 16.64], [5.61, 5.22, 17.03], [2.81, 1.35, 17.19], [2.81, 6.17, 17.58], [1.53, 5.03, 17.85], [4.34, 5.56, 18.15], [2.49, 7.74, 18.23], [0.22, 2.66, 18.33], [3.02, 2.63, 18.35], [1.64, 3.56, 18.76], [4.45, 2.56, 19.34], [4.45, 5.5, 19.89], [2.81, 0.22, 19.91], [4.34, 1.03, 20.16], [3.02, 6.32, 20.44], [1.64, 3.87, 20.46], [4.45, 3.87, 20.46], [0.22, 6.32, 20.48], [1.53, 1.03, 20.77], [5.61, 0.22, 21.01], [1.64, 5.5, 21.04], [1.63, 2.56, 21.59], [4.43, 3.55, 22.17], [0.21, 2.63, 22.57], [2.99, 2.7, 22.65], [5.32, 0.02, 22.7], [1.5, 5.51, 22.76], [4.32, 5.02, 23.06], [5.6, 6.17, 23.31], [0.0, 1.38, 23.75], [2.79, 5.24, 23.88], [2.78, 2.36, 24.36], [1.5, 1.21, 24.66], [4.37, 1.82, 24.87], [2.48, 3.95, 25.05], [0.22, 6.52, 24.98], [3.04, 6.64, 24.83], [1.64, 7.4, 25.46], [4.41, 6.6, 25.89], [4.59, 1.73, 26.59], [2.87, 4.16, 26.74], [4.07, 5.35, 26.99], [3.33, 2.64, 27.31], [4.27, 0.09, 27.03], [0.89, 2.64, 46.86], [4.07, 6.24, 46.86], [5.29, 0.56, 45.92], [5.28, 4.43, 45.64], [2.77, 6.36, 45.69], [2.19, 2.51, 45.7], [2.47, 0.56, 45.86], [2.51, 4.42, 45.69], [3.8, 6.45, 44.2], [0.93, 6.36, 44.45], [1.17, 2.43, 44.21], [4.03, 2.47, 44.44], [2.48, 4.44, 42.91], [2.49, 0.58, 42.9], [5.22, 2.5, 42.94], [5.36, 6.41, 42.94], [5.29, 4.42, 42.95], [5.31, 0.55, 42.92], [1.09, 2.49, 41.53], [3.89, 2.48, 41.53], [3.89, 6.36, 41.53], [1.08, 6.36, 41.52], [5.3, 0.58, 40.12], [5.3, 4.46, 40.12], [2.49, 6.41, 40.12], [2.49, 2.54, 40.12], [2.49, 0.54, 40.12], [2.49, 4.42, 40.12], [3.89, 6.36, 38.72], [1.08, 6.36, 38.72], [1.09, 2.49, 38.72], [3.89, 2.49, 38.72], [2.49, 4.45, 37.32], [2.49, 0.59, 37.32], [5.3, 2.54, 37.32], [5.3, 6.41, 37.32], [5.29, 4.41, 37.31], [5.3, 0.54, 37.32], [1.09, 2.49, 35.91], [3.89, 2.48, 35.91], [3.89, 6.36, 35.91], [1.08, 6.36, 35.91], [5.3, 0.58, 34.51], [5.3, 4.46, 34.51], [2.49, 6.41, 34.51], [2.49, 2.54, 34.51], [2.49, 0.54, 34.51], [2.49, 4.42, 34.51], [3.79, 6.39, 33.08], [1.02, 6.38, 33.16], [1.09, 2.47, 33.09], [3.88, 2.48, 33.09], [2.54, 4.5, 31.66], [2.57, 0.5, 31.77], [5.34, 2.51, 31.76], [5.39, 6.32, 31.69], [5.28, 4.42, 31.85], [5.21, 0.58, 31.68], [1.13, 2.62, 30.3], [3.97, 2.71, 30.22], [3.99, 6.17, 29.9], [1.09, 6.3, 30.47], [0.07, 0.44, 29.09], [5.42, 4.29, 28.82], [3.02, 6.56, 28.25], [2.61, 2.36, 29.04], [2.72, 0.61, 29.21], [2.03, 4.67, 28.12], [1.62, 7.21, 27.09], [0.3, 2.31, 27.32]], "largest_force_eV_per_A": 0.03}, "notes_on_the_results": {"warnings": ["Si₃N₄'s bare levels, and so the dipole, are those of its partly filled plane, and may be far from a real surface's. So may the line-up, where the crystals hardly bond.", "BaSrTi₂O₆'s bare levels, and so the dipole, are those of its partly filled plane, and may be far from a real surface's. So may the line-up, where the crystals hardly bond.", "The joined cell has rearranged, moving an atom of O in BaSrTi₂O₆ by 2.0 Å, and another search could end elsewhere.", "The crystals have begun to react or mix, and the values include that. These atoms have lost at least half of their shortest bonds to their own crystal, and are bonded to the other: 2 O of BaSrTi₂O₆ (from Ti to Si).", "Alone, the slab of Si₃N₄ has rearranged, moving an atom of N by 1.2 Å. Its bare levels are that slab's, and the work is measured against it.", "Alone, the slab of BaSrTi₂O₆ has rearranged, moving an atom of O by 2.6 Å. Its bare levels are that slab's, and the work is measured against it."]}, "run_times": ["structure search with the learned potential PET-MAD and D3 (154 atoms): 992 s on 16 vCPUs (AMD EPYC).", "r²SCAN+rVV10 potentials and edges of a bulk crystal in our DFT code, 2 runs (10 to 28 atoms): 8 to 10 s each on 16 vCPUs (AMD EPYC).", "HSE06 band edges of a bulk crystal in our DFT code, 2 runs (10 to 28 atoms): 11 to 12 s each on 16 vCPUs (AMD EPYC).", "r²SCAN+rVV10 relaxation of a slab in our DFT code, 5 runs (70 to 154 atoms): 65 to 412 s each on 16 vCPUs (AMD EPYC, Intel Xeon).", "r²SCAN+rVV10 single point of a slab in our DFT code, 5 runs (70 to 154 atoms): 45 to 186 s each on 16 vCPUs (AMD EPYC, Intel Xeon)."]}